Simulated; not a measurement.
{"formula": "Fr2Cu2TiTe4", "space_group": "C222", "property": "Bader charges", "method": {"name": "r²SCAN+rVV10, with Bader's analysis of the density", "program": "our DFT code", "known_error": "In our tests on over 100 crystals, our DFT code's and VASP's mean charges of an element differed by 0.01 e in the median, and by about 0.3 e at most, in perchlorates, where our DFT code's match a calculation with all the electrons."}, "notes": ["A Bader charge is not an oxidation state: in a salt it's usually smaller, and in an alloy it also counts how the atoms share the space.", "Our own script averages the atoms' charges, and gives any maximum of the density on a bond between two like atoms of a non-metal or metalloid to those atoms.", "The values leave out spin–orbit coupling.", "The remaining notes are on the crystal's structure and ground state.", "Nearly all the compounds of Fr from which the hull is built are copies of like elements' compounds, so a missing competing phase is likelier than usual.", "r²SCAN+rVV10 puts Cu's and Ag's filled d levels too high, so such a compound's gap is typically 0.6 to 1.1 eV too narrow, and can close."], "values": {"mean_charges_e": {"Fr": 0.76, "Cu": 0.17, "Ti": 1.46, "Te": -0.83}, "mean_basin_volumes_Å3": {"Fr": 40.8, "Cu": 16.8, "Ti": 12.0, "Te": 42.0}}, "structure": {"cell": {"a": 6.165, "b": 15.54, "c": 6.165}, "sites": [["Fr", "4k", 0.25, 0.25, 0.2534], ["Cu", "2a", 0, 0, 0], ["Cu", "2c", 0.5, 0, 0.5], ["Ti", "2b", 0, 0.5, 0], ["Te", "8l", 0.2498, 0.4065, 0.7508]], "relaxed_in": "r²SCAN+rVV10", "starting_structure": "a guess, made by putting other elements into another crystal's structure, with its cell estimated from like compounds, by learned potentials and a fit to DFT's volumes"}, "ground_state": {"method": "r²SCAN+rVV10", "program": "our DFT code", "energy_above_hull_meV_per_atom": 0, "magnetic_order": "none"}, "run_times": {"this_property": ["Our DFT code, r²SCAN+rVV10 single point with Bader charges (9 atoms, 144 k-points): 2.1 min on 4 vCPUs (Intel Xeon)."]}}